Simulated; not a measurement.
{"formula": "CaMo6Se4S4", "space_group": "P1", "property": "Bader charges", "method": {"name": "r²SCAN, with Bader's analysis of the density", "program": "our DFT code", "known_error": "In our tests on over 100 crystals, our DFT code's and VASP's mean charges of an element differed by 0.01 e in the median, and by about 0.3 e at most, in perchlorates, where our DFT code's match a calculation with all the electrons."}, "notes": ["Sites are numbered by element in the order of the structure's list, and are given only where an element's atoms differ by 0.05 e or more.", "A Bader charge is not an oxidation state: in a salt it's usually smaller, and in an alloy it also counts how the atoms share the space.", "Our own script averages the atoms' charges, and gives any maximum of the density on a bond between two like atoms of a non-metal or metalloid to those atoms.", "Electrons between the atoms, as in an electride, count as an atom's unless the density has a maximum there."], "values": {"mean_charges_e": {"Ca": 1.57, "Mo": 0.93, "Se": -0.83, "S": -0.96}, "charges_of_unlike_sites_e": {"Mo1": 0.97, "Mo2": 0.89, "Mo3": 0.96, "Mo4": 0.93, "Mo5": 0.88, "Mo6": 0.94, "S1": -0.97, "S2": -0.93, "S3": -1.01, "S4": -0.92}, "mean_basin_volumes_Å3": {"Ca": 14.6, "Mo": 13.7, "Se": 27.0, "S": 24.1}}, "structure": {"cell": {"a": 6.731, "b": 6.695, "c": 6.679, "alpha": 90.26, "beta": 89.74, "gamma": 91.67}, "sites": [["Ca", "1a", 0, 0, 0], ["Mo", "1a", 0.2127, 0.4179, 0.5752], ["Mo", "1a", 0.4005, 0.5562, 0.2602], ["Mo", "1a", 0.4217, 0.7706, 0.5978], ["Mo", "1a", 0.5308, 0.2359, 0.4354], ["Mo", "1a", 0.5535, 0.4489, 0.7747], ["Mo", "1a", 0.7495, 0.5875, 0.4619], ["Se", "1a", 0.2246, 0.6245, 0.8996], ["Se", "1a", 0.6151, 0.8828, 0.2665], ["Se", "1a", 0.7313, 0.3835, 0.1365], ["Se", "1a", 0.8514, 0.2546, 0.6384], ["S", "1a", 0.113, 0.7282, 0.4046], ["S", "1a", 0.2199, 0.2338, 0.2663], ["S", "1a", 0.3523, 0.1305, 0.7479], ["S", "1a", 0.732, 0.7733, 0.7676]], "relaxed_in": "r²SCAN", "starting_structure": "a guess, made by putting other elements into another crystal's structure, and relaxing or resizing it with learned potentials"}, "ground_state": {"method": "r²SCAN", "program": "our DFT code", "energy_above_hull_meV_per_atom": 0, "magnetic_order": "none"}, "run_times": {"this_property": ["Our DFT code, r²SCAN single point with Bader charges (15 atoms, 288 k-points): 56 s on 16 vCPUs (AMD EPYC)."]}}